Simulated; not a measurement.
{"material": "P-6m2 NbN(10-11) on R3m MoS₂(0001)", "family": "metals on semiconductors and insulators", "design": {"substrate": "MoS2 R3m", "film": "NbN P-6m2", "fit": 1}, "method": "One abrupt interface between two stoichiometric slabs in vacuum, at 0 K, with the film strained to the substrate. Indices are on the axes of each space group's standard setting. Each crystal was relaxed beforehand in r²SCAN+rVV10 in VASP. The learned potential PET-MAD ranked its faces and endings, and with D3 chose the arrangement, and but for magnetic metals and some other magnets set the film's thinning and inner displacements and each slab's far face, which DFT holds as they are. r²SCAN+rVV10 in our DFT code (PAW, 480 eV, dipole correction) relaxed up to 6 Å on each side of the interface, and the same atoms of each slab alone, for up to three pairs of endings. The values are those of the pair with the highest work of separation less the cost of its two cuts, which is the potential's less what the bare slabs gain in DFT. Band edges are those of the unstrained bulk crystals in HSE06, plus any spin–orbit shift from r²SCAN in VASP, lined up by the atoms' potentials in each slab's middle, and followed to the interface along any field there.", "check_against_measurements": {"summary": "The barriers were compared with published measurements on 249 pairs, whatever face was measured and with a pair's two barriers related by its measured gap, and were 0.45 eV off for electrons and 0.53 for holes (root mean square), with the largest misses on wide gaps. Their differences between two substrates under one metal beat predicting none, though for electrons only narrowly without the gaps of over 5 eV, but those between two metals on one substrate didn't: they were 0.44 eV off against 0.38, though 70% of those measured at 0.2 eV or more had the right sign. The works were compared with those of 62 pairs, mostly from liquid drops on ceramics or glass and then raised by 28% (the median by which the solid metals' calculated surface energies exceed their liquids' measured surface tensions), and were 0.76 J/m² too high on average, most of all on nitrides, SiC and diamond, and their differences were worse than predicting none (1.04 against 0.54 J/m²). The dipole is unchecked. Where two metals' barriers were calculated to differ by 0.65 eV or more, the measured difference was typically a third of that, so a ranking of metals is the calculation's, and may not hold in real contacts. The 25 electron barriers that were calculated at 0.6 eV or less, with 1.5 eV or more for holes, were 0.5 eV too low on average. About a fifth of the library was added after this comparison: most of its magnets, ordered alloys and semimetals, every crystal of over 24 atoms, and those with Pr, Nd or a noble gas. Eleven electron barriers with those metals, seven of them Cr's, were then 0.77 eV off, or 0.43 without Cr on BN, which was 2.2 eV too low. Three more were stopped unfinished.", "properties": {"electron barrier": {"bar": "missed, with an error in a change of substrate of 0.63 eV, against a bar of 0.40 and 1.31 for predicting no change", "least_change_taken_as_resolved": "0.65 eV"}, "hole barrier": {"bar": "missed, with an error in a change of substrate of 0.80 eV, against a bar of 0.40 and 1.71 for predicting no change", "least_change_taken_as_resolved": "0.8 eV"}}, "failed": {"a barrier's change between two metals on one substrate": "an error of 0.44 eV, against a bar of 0.40 and 0.38 for predicting no change", "work of separation": "an error in a change of 1.04 J/m², against a bar of 0.45 and 0.54 for predicting no change"}}, "known_limit": "Against measurements of liquid metals on crystals with a gap, this method's works of separation did worse than predicting no change. They are those of ideal, clean faces, and can be many times the measured ones, above all on diamond, SiC and nitrides. Our DFT code often warns that a k-mesh, which is shifted off Γ, lacks the crystal's symmetry. For 107 bulk crystals with that warning, the HSE06 gaps were within 0.1 eV of VASP's. Its effect on the slabs is untested.", "warnings": ["Nothing tests how far the two crystals would react in time, or whether this interface could be grown. Other faces, endings or oxygen contents can give very different values."], "substrate": {"formula": "MoS2", "space_group": "R3m", "lattice_lengths_A": [3.178, 3.178, 18.608], "face": "(0001)", "cells_in_the_ending": 1, "outer_planes_before_relaxing": "S, Mo at 1.6 Å", "on_the_relaxed_bare_face": "each element's outermost atom lies at a depth of 0.0 Å for S and 1.6 Å for Mo", "hse06_gap_eV": 1.41, "r2scan_rvv10_gap_without_spin_orbit_coupling_eV": 1.02, "spin_orbit_coupling_included": true, "bare_ionisation_energy_eV": 5.74, "bare_electron_affinity_eV": 4.33}, "film": {"formula": "NbN", "space_group": "P-6m2", "lattice_lengths_A": [2.948, 2.948, 2.873], "face": "(10-11)", "cells_in_the_ending": 1, "outer_planes_before_relaxing": "Nb, N at 0.3 Å, Nb at 1.9 Å, N at 2.2 Å", "on_the_relaxed_bare_face": "each element's outermost atom lies at a depth of 0.0 Å for Nb and 0.3 Å for N", "note": "The lattice lengths are the unstrained crystal's, and the bare levels the strained film's.", "bare_work_function_eV": 3.59}, "fit": "6 cells of NbN(10-11) on 8 of MoS₂(0001), with [1-543] along [41-50], in 70.0 Å² and 180 atoms; the film is strained by +3.0% and −0.1% in the plane and −0.7% along its normal", "values": {"electron_barrier_eV": 0.55, "hole_barrier_eV": 0.86, "work_of_separation_J_per_m2": 1.78, "shortest_distance_across_A": 2.45, "interface_dipole_eV": -1.29}, "standard_errors": {}, "definitions": {"electron_barrier_eV": "The substrate's conduction edge less the Fermi level.", "hole_barrier_eV": "The Fermi level less the substrate's valence edge.", "work_of_separation_J_per_m2": "The energy to part the interface into two relaxed slabs, with the film still strained.", "shortest_distance_across_A": "The shortest distance between an atom of the substrate and one of the film.", "interface_dipole_eV": "How far joining raises the film's levels against the substrate's, from where a common vacuum level puts them."}, "search": ["the learned potential PET-MAD, with D3's dispersion, relaxed 32 placings, and has a work of separation of 1.94 J/m² for this one", "MoS₂ ends, before relaxing and in one cell of its face, in S, Mo at 1.6 Å", "NbN ends, before relaxing and in one cell of its face, in Nb, N at 0.3 Å, Nb at 1.9 Å, N at 2.2 Å"], "other_endings": [], "bonding": "shortest distance across 2.45 Å (Nb–S, the film's atom first); contacts within 1.17 times their covalent radii and 0.7 Å of both atoms' shortest: Nb–S 10.0 per nm² at 2.45–2.84 Å", "structure": {"cell_A": [[-1.589, 8.256, 0.0], [-7.944, -2.752, 0.0], [0.0, 0.0, 50.4]], "symbols": "S Mo S S Mo S S Mo S S Mo S S Mo S S Mo S S Mo S S Mo S S Mo S S Mo S S Mo S S Mo S S Mo S S Mo S S Mo S S Mo S S Mo S S Mo S S Mo S S Mo S S Mo S S Mo S S Mo S S Mo S S Mo S S Mo S S Mo S S Mo S S Mo S S Mo S S Mo S S Mo S N Nb N Nb N Nb N Nb N Nb N Nb N Nb N Nb N Nb N Nb N Nb N Nb N Nb N Nb N Nb N Nb N Nb N Nb N Nb N Nb N Nb N Nb N Nb N Nb N Nb N Nb N Nb N Nb N Nb N Nb N Nb N Nb N Nb N Nb N Nb N Nb N Nb N Nb N Nb N Nb N Nb N Nb", "substrate_atoms": 96, "positions_from_the_learned_potential_A": [[-4.77, 0.93, 7.52], [-4.77, 2.76, 9.07], [-4.77, 0.93, 10.62], [-6.36, -0.0, 13.66], [-6.36, 1.83, 15.21], [-6.36, 0.0, 16.77], [-6.36, 1.83, 19.86], [-4.77, 0.92, 21.42], [-6.36, 1.83, 22.97], [-4.79, 0.89, 25.92], [-4.82, 2.74, 27.48], [-4.77, 0.95, 29.02], [-6.36, 3.68, 7.52], [-6.36, 5.51, 9.07], [-6.36, 3.68, 10.62], [-7.94, 2.75, 13.66], [-7.94, 4.59, 15.21], [-7.94, 2.75, 16.77], [-7.94, 4.59, 19.86], [-6.36, 3.67, 21.42], [-7.94, 4.59, 22.97], [-6.39, 3.66, 25.92], [-6.39, 5.48, 27.5], [-6.33, 3.71, 29.06], [-1.59, 0.93, 7.52], [-1.59, 2.76, 9.07], [-1.59, 0.93, 10.62], [-3.18, -0.0, 13.66], [-3.18, 1.83, 15.21], [-3.18, 0.0, 16.77], [-3.18, 1.83, 19.86], [-1.59, 0.92, 21.42], [-3.18, 1.83, 22.97], [-1.55, 0.93, 26.02], [-1.57, 2.74, 27.6], [-1.64, 0.81, 29.22], [-3.18, 3.68, 7.52], [-3.18, 5.51, 9.07], [-3.18, 3.68, 10.62], [-4.77, 2.75, 13.66], [-4.77, 4.59, 15.21], [-4.77, 2.75, 16.77], [-4.77, 4.59, 19.86], [-3.18, 3.67, 21.42], [-4.77, 4.59, 22.97], [-3.13, 3.66, 25.99], [-3.16, 5.52, 27.53], [-3.25, 3.64, 29.08], [-4.77, 6.43, 7.52], [-3.18, 0.01, 9.07], [-4.77, 6.43, 10.62], [-6.36, 5.5, 13.66], [-4.77, -0.92, 15.21], [-6.36, 5.5, 16.77], [-4.77, -0.92, 19.86], [-4.77, 6.42, 21.42], [-4.77, -0.92, 22.97], [-4.76, 6.4, 25.94], [-3.2, 0.0, 27.49], [-4.81, 6.42, 29.01], [-6.36, -1.83, 7.52], [-6.36, 0.01, 9.07], [-6.36, -1.82, 10.62], [-0.0, 0.0, 13.66], [-7.94, -0.92, 15.21], [-7.94, -2.75, 16.77], [-7.94, -0.92, 19.86], [-6.36, -1.83, 21.42], [-7.94, -0.92, 22.97], [-6.4, -1.83, 25.99], [-6.35, -0.0, 27.55], [-6.27, -1.78, 29.2], [-7.95, 0.93, 7.52], [-7.95, 2.76, 9.07], [-7.95, 0.93, 10.62], [-1.59, 2.75, 13.66], [-1.59, 4.59, 15.21], [-1.59, 2.75, 16.77], [-1.59, 4.59, 19.86], [-7.94, 0.92, 21.42], [-1.59, 4.59, 22.97], [-7.96, 0.92, 26.03], [-7.93, 2.77, 27.55], [-7.87, 0.95, 29.26], [-1.59, 6.43, 7.52], [-0.0, 0.01, 9.07], [-1.59, 6.43, 10.62], [-3.18, 5.5, 13.66], [-3.18, 7.34, 15.21], [-3.18, 5.5, 16.77], [-3.18, 7.34, 19.86], [-1.59, 6.42, 21.42], [-3.18, 7.34, 22.97], [-1.57, 6.45, 26.01], [-9.52, 5.5, 27.58], [-1.58, 6.36, 29.26], [-3.85, 2.27, 42.88], [-5.92, 2.49, 42.64], [-5.44, 0.96, 41.08], [-3.7, 2.4, 40.78], [-5.02, 3.23, 39.18], [-5.38, 1.01, 38.87], [-6.71, 1.83, 37.29], [-4.96, 3.28, 36.97], [-4.44, 1.8, 35.39], [-6.66, 1.87, 35.08], [-4.0, 4.08, 33.53], [-4.38, 1.83, 33.16], [-5.67, 2.66, 31.66], [-7.93, 2.74, 31.23], [-7.82, 0.9, 42.88], [-1.95, 3.86, 42.64], [-1.47, 2.34, 41.08], [-7.67, 1.03, 40.78], [-1.05, 4.6, 39.18], [-1.41, 2.39, 38.87], [-2.74, 3.21, 37.29], [-0.99, 4.65, 36.97], [-8.4, 0.43, 35.39], [-2.69, 3.25, 35.09], [-7.97, 2.7, 33.47], [-8.34, 0.49, 33.16], [-1.72, 4.07, 31.7], [-3.96, 4.12, 31.37], [-2.0, -0.02, 42.88], [-4.06, 0.19, 42.64], [-5.18, 6.92, 41.08], [-1.85, 0.11, 40.78], [-3.17, 0.93, 39.18], [-5.12, 6.97, 38.87], [-4.86, -0.46, 37.29], [-3.11, 0.98, 36.97], [-2.58, -0.49, 35.39], [-4.8, -0.42, 35.08], [-2.14, 1.78, 33.51], [-2.52, -0.44, 33.15], [-3.83, 0.38, 31.68], [-6.07, 0.41, 31.25], [-5.97, -1.4, 42.88], [-8.04, -1.18, 42.64], [-9.15, 5.55, 41.08], [-5.82, -1.27, 40.78], [-7.14, -0.44, 39.18], [-9.09, 5.6, 38.87], [-0.88, 0.91, 37.29], [-7.08, -0.39, 36.97], [-6.55, -1.87, 35.39], [-0.83, 0.96, 35.08], [-6.12, 0.4, 33.47], [-6.5, -1.82, 33.15], [-7.8, -0.97, 31.67], [-2.11, 1.88, 31.36], [-1.73, 5.94, 42.88], [-3.8, 6.16, 42.64], [-3.32, 4.63, 41.08], [-1.58, 6.07, 40.78], [-2.9, 6.89, 39.18], [-3.27, 4.68, 38.87], [-4.59, 5.5, 37.29], [-2.85, 6.95, 36.97], [-2.31, 5.48, 35.4], [-4.54, 5.55, 35.08], [-1.88, 7.75, 33.48], [-2.25, 5.54, 33.16], [-3.57, 6.35, 31.69], [-5.8, 6.37, 31.32], [-5.71, 4.57, 42.88], [-7.77, 4.78, 42.64], [-7.29, 3.25, 41.08], [-5.56, 4.7, 40.78], [-6.88, 5.52, 39.18], [-7.24, 3.3, 38.87], [-8.56, 4.12, 37.29], [-6.82, 5.57, 36.97], [-6.29, 4.09, 35.39], [-8.51, 4.17, 35.08], [-5.86, 6.36, 33.5], [-6.24, 4.13, 33.16], [-7.53, 4.97, 31.67], [-1.84, 7.84, 31.27]], "relaxed_positions_A": [[-4.77, 0.93, 7.52], [-4.77, 2.76, 9.07], [-4.77, 0.93, 10.62], [-6.36, 0.0, 13.66], [-6.36, 1.83, 15.21], [-6.36, 0.0, 16.77], [-6.36, 1.83, 19.86], [-4.77, 0.92, 21.42], [-6.36, 1.83, 22.97], [-4.82, 0.94, 26.07], [-4.84, 2.76, 27.63], [-4.84, 0.9, 29.19], [-6.36, 3.68, 7.52], [-6.36, 5.51, 9.07], [-6.36, 3.68, 10.62], [-7.94, 2.75, 13.66], [-7.94, 4.59, 15.21], [-7.94, 2.75, 16.77], [-7.94, 4.59, 19.86], [-6.36, 3.67, 21.42], [-7.94, 4.59, 22.97], [-6.42, 3.68, 26.06], [-6.42, 5.52, 27.62], [-6.42, 3.66, 29.19], [-1.59, 0.93, 7.52], [-1.59, 2.76, 9.07], [-1.59, 0.93, 10.62], [-3.18, 0.0, 13.66], [-3.18, 1.83, 15.21], [-3.18, 0.0, 16.77], [-3.18, 1.83, 19.86], [-1.59, 0.92, 21.42], [-3.18, 1.83, 22.97], [-1.64, 0.98, 26.11], [-1.63, 2.83, 27.64], [-1.65, 0.98, 29.23], [-3.18, 3.68, 7.52], [-3.18, 5.51, 9.07], [-3.18, 3.68, 10.62], [-4.77, 2.75, 13.66], [-4.77, 4.59, 15.21], [-4.77, 2.75, 16.77], [-4.77, 4.59, 19.86], [-3.18, 3.67, 21.42], [-4.77, 4.59, 22.97], [-3.24, 3.72, 26.1], [-3.23, 5.56, 27.63], [-3.26, 3.7, 29.22], [-4.77, 6.43, 7.52], [-3.18, 0.01, 9.07], [-4.77, 6.43, 10.62], [-6.36, 5.5, 13.66], [-4.77, -0.92, 15.21], [-6.36, 5.5, 16.77], [-4.77, -0.92, 19.86], [-4.77, 6.42, 21.42], [-4.77, -0.92, 22.97], [-4.83, 6.45, 26.08], [-3.24, 0.03, 27.64], [-4.85, 6.43, 29.21], [-6.36, -1.83, 7.52], [-6.36, 0.01, 9.07], [-6.36, -1.82, 10.62], [0.0, 0.0, 13.66], [-7.94, -0.92, 15.21], [-7.94, -2.75, 16.77], [-7.94, -0.92, 19.86], [-6.36, -1.83, 21.42], [-7.94, -0.92, 22.97], [-6.42, -1.81, 26.06], [-6.41, 0.03, 27.61], [-6.35, -1.79, 29.21], [-7.95, 0.93, 7.52], [-7.95, 2.76, 9.07], [-7.95, 0.93, 10.62], [-1.59, 2.75, 13.66], [-1.59, 4.59, 15.21], [-1.59, 2.75, 16.77], [-1.59, 4.59, 19.86], [-7.94, 0.92, 21.42], [-1.59, 4.59, 22.97], [-8.0, 0.96, 26.06], [-8.0, 2.79, 27.62], [-7.93, 0.99, 29.24], [-1.59, 6.43, 7.52], [-0.0, 0.01, 9.07], [-1.59, 6.43, 10.62], [-3.18, 5.5, 13.66], [-3.18, 7.34, 15.21], [-3.18, 5.5, 16.77], [-3.18, 7.34, 19.86], [-1.59, 6.42, 21.42], [-3.18, 7.34, 22.97], [-1.65, 6.48, 26.08], [-9.57, 5.55, 27.65], [-1.62, 6.47, 29.25], [-3.52, 2.09, 43.2], [-5.58, 2.3, 42.95], [-5.1, 0.78, 41.39], [-3.36, 2.22, 41.1], [-4.68, 3.04, 39.49], [-5.05, 0.83, 39.18], [-6.37, 1.65, 37.6], [-4.63, 3.09, 37.29], [-4.1, 1.62, 35.72], [-6.32, 1.69, 35.39], [-3.65, 3.89, 33.83], [-4.04, 1.66, 33.51], [-5.32, 2.5, 32.01], [-7.55, 2.58, 31.56], [-7.49, 0.72, 43.2], [-1.61, 3.68, 42.95], [-1.13, 2.15, 41.39], [-7.34, 0.84, 41.1], [-0.71, 4.42, 39.49], [-1.08, 2.2, 39.18], [-2.4, 3.02, 37.6], [-0.65, 4.47, 37.29], [-8.06, 0.25, 35.7], [-2.34, 3.07, 35.4], [-7.62, 2.51, 33.76], [-8.01, 0.29, 33.47], [-1.38, 3.9, 32.0], [-3.59, 3.89, 31.65], [-1.66, -0.2, 43.2], [-3.73, 0.01, 42.95], [-4.84, 6.74, 41.39], [-1.51, -0.07, 41.1], [-2.83, 0.75, 39.49], [-4.78, 6.79, 39.18], [-4.52, -0.65, 37.6], [-2.77, 0.8, 37.29], [-2.24, -0.67, 35.72], [-4.47, -0.6, 35.4], [-1.8, 1.6, 33.83], [-2.18, -0.64, 33.52], [-3.47, 0.22, 32.02], [-5.67, 0.29, 31.6], [-5.63, -1.58, 43.2], [-7.7, -1.36, 42.95], [-8.81, 5.36, 41.39], [-5.48, -1.45, 41.1], [-6.8, -0.63, 39.49], [-8.75, 5.41, 39.18], [-0.55, 0.73, 37.6], [-6.75, -0.58, 37.29], [-6.21, -2.05, 35.7], [-0.49, 0.78, 35.4], [-5.77, 0.22, 33.78], [-6.16, -2.0, 33.48], [-7.49, -1.18, 32.01], [-1.77, 1.58, 31.65], [-1.4, 5.76, 43.2], [-3.46, 5.97, 42.95], [-2.99, 4.45, 41.39], [-1.25, 5.89, 41.1], [-2.57, 6.71, 39.49], [-2.93, 4.5, 39.18], [-4.25, 5.32, 37.6], [-2.51, 6.76, 37.29], [-1.97, 5.29, 35.7], [-4.2, 5.36, 35.4], [-1.53, 7.56, 33.79], [-1.91, 5.33, 33.48], [-3.22, 6.2, 32.02], [-5.42, 6.23, 31.64], [-5.37, 4.38, 43.2], [-7.43, 4.6, 42.95], [-6.96, 3.07, 41.39], [-5.22, 4.51, 41.1], [-6.54, 5.34, 39.49], [-6.9, 3.12, 39.18], [-8.23, 3.94, 37.6], [-6.48, 5.39, 37.29], [-5.95, 3.91, 35.71], [-8.17, 3.98, 35.39], [-5.51, 6.18, 33.82], [-5.89, 3.96, 33.49], [-7.19, 4.79, 32.0], [-1.52, 7.61, 31.62]], "largest_force_eV_per_A": 0.067}, "run_times": ["structure search with the learned potential PET-MAD and D3 (180 atoms): 218 s on 16 vCPUs (AMD EPYC).", "r²SCAN+rVV10 potentials and edges of a bulk crystal in our DFT code (3 atoms): 9 s on 16 vCPUs (AMD EPYC).", "HSE06 band edges of a bulk crystal in our DFT code (3 atoms): 17 s on 16 vCPUs (AMD EPYC).", "r²SCAN+rVV10 relaxation of a slab in our DFT code, 3 runs (84 to 180 atoms): 47 to 1,454 s each on 16 vCPUs (AMD EPYC).", "r²SCAN+rVV10 single point of a slab in our DFT code (180 atoms): 228 s on 60 vCPUs (Intel Xeon).", "r²SCAN+rVV10 single point of a slab in our DFT code, 2 runs (84 to 96 atoms): 64 to 95 s each on 16 vCPUs (AMD EPYC)."]}